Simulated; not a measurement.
{"material": "Pnma Sb₂Se₃(100) on Pmc2₁ AlInN₂(100) [wurtzite (11-20)]", "family": "junctions of semiconductors and insulators", "design": {"substrate": "AlInN2", "film": "Sb2Se3", "fit": 1}, "method": "One abrupt interface between two stoichiometric slabs in vacuum, at 0 K, with the film strained to the substrate. Indices are on the axes of each space group's standard setting. Each crystal was relaxed beforehand in r²SCAN+rVV10 in VASP. The learned potential PET-MAD ranked its faces and endings, and with D3 chose the arrangement, and but for magnetic metals and some other magnets set the film's thinning and inner displacements and each slab's far face, which DFT holds as they are. r²SCAN+rVV10 in our DFT code (PAW, 480 eV, dipole correction) relaxed up to 6 Å on each side of the interface, and the same atoms of each slab alone, for up to three pairs of endings. The values are those of the pair with the highest work of separation less the cost of its two cuts, which is the potential's less what the bare slabs gain in DFT. Band edges are those of the unstrained bulk crystals in HSE06, plus any spin–orbit shift from r²SCAN in VASP, lined up by the atoms' potentials in each slab's middle, and followed to the interface along any field there.", "check_against_measurements": {"summary": "The valence offsets were compared with published measurements on 103 pairs, whatever face was measured, and the conduction offsets on 40, many of them derived from measured gaps. They were 0.91 and 0.93 eV off (root mean square). Half of the valence offsets were within 0.38 eV, but 19 missed by over 1 eV, and the worst by 3.9 eV. Sorted afterwards, those with a face that is said to be made neutral by a partly filled plane, or with a warning of a field, did no better than predicting no change, and those with a gap of over 6 eV were about 1.2 eV off. The work and the dipole are unchecked. About a fifth of the library was added after this comparison: most of its magnets, ordered alloys and semimetals, every crystal of over 24 atoms, and those with Pr, Nd or a noble gas.", "properties": {"valence offset": {"bar": "missed, with a mean error in a change of 0.92 eV, against a bar of 0.35 and 1.76 for predicting no change", "least_change_taken_as_resolved": "0.95 eV"}, "conduction offset": {"bar": "missed, with a mean error in a change of 0.70 eV, against a bar of 0.35 and 1.42 for predicting no change", "least_change_taken_as_resolved": "0.95 eV"}}}, "warnings": ["Under this face, AlInN₂'s ordered cell has planes with unlike shares of In and Al, where a random alloy's are alike. So its bare levels and the values belong to this ordering and ending, and needn't be the alloy's.", "AlInN₂ is a small ordered cell, which stands for a crystal whose mixed atoms are usually disordered. Its gap and band edges may differ from a random one's by a few tenths of an eV.", "Nothing tests how far the two crystals would react in time, or whether this interface could be grown. Other faces, endings or oxygen contents can give very different values."], "caution": "Some of these results are doubtful; see the notes after them.", "substrate": {"formula": "AlInN2", "space_group": "Pmc2_1", "lattice_lengths_A": [3.288, 5.762, 5.368], "face": "(100)", "cells_in_the_ending": 1, "outer_planes_before_relaxing": "Al₂N₂, In₂N₂ at 1.6 Å", "on_the_relaxed_bare_face": "each element's outermost atom lies at a depth of 0.0 Å for N, 0.3 Å for Al and 1.6 Å for In", "hse06_gap_eV": 2.51, "r2scan_rvv10_gap_without_spin_orbit_coupling_eV": 1.75, "spin_orbit_coupling_included": true, "bare_ionisation_energy_eV": 6.79, "bare_electron_affinity_eV": 4.28}, "film": {"formula": "Sb2Se3", "space_group": "Pnma", "lattice_lengths_A": [11.993, 3.991, 11.636], "face": "(100)", "cells_in_the_ending": 1, "outer_planes_before_relaxing": "Se, SbSe at 0.9 Å, SbSe at 2.0 Å, SbSe at 3.0 Å", "on_the_relaxed_bare_face": "each element's outermost atom lies at a depth of 0.0 Å for Se and 0.9 Å for Sb", "note": "The lattice lengths are the unstrained crystal's, and the bare levels the strained film's.", "hse06_gap_eV": 1.34, "r2scan_rvv10_gap_without_spin_orbit_coupling_eV": 1.12, "spin_orbit_coupling_included": true, "bare_ionisation_energy_eV": 5.47, "bare_electron_affinity_eV": 4.13}, "fit": "2 cells of Sb₂Se₃(100) on 3 of AlInN₂(100), with [010] along [01-1], in 92.8 Å² and 224 atoms; the film is strained by +3.8% and −3.8% in the plane and +0.5% along its normal", "values": {"valence_offset_eV": 1.48, "conduction_offset_eV": 0.31, "work_of_separation_J_per_m2": 1.01, "shortest_distance_across_A": 2.14, "interface_dipole_eV": 0.16, "alignment": "staggered (type II), with the lower conduction edge in AlInN₂ and the higher valence edge in Sb₂Se₃"}, "standard_errors": {}, "definitions": {"valence_offset_eV": "The film's valence edge less the substrate's.", "conduction_offset_eV": "The film's conduction edge less the substrate's.", "work_of_separation_J_per_m2": "The energy to part the interface into two relaxed slabs, with the film still strained.", "shortest_distance_across_A": "The shortest distance between an atom of the substrate and one of the film.", "interface_dipole_eV": "How far joining raises the film's levels against the substrate's, from where a common vacuum level puts them."}, "search": ["the learned potential PET-MAD, with D3's dispersion, relaxed 32 placings of 2 pairs of endings, and has a work of separation of 1.04 J/m² for this one", "AlInN₂ ends, before relaxing and in one cell of its face, in Al₂N₂, In₂N₂ at 1.6 Å", "Sb₂Se₃ ends, before relaxing and in one cell of its face, in Se, SbSe at 0.9 Å, SbSe at 2.0 Å, SbSe at 3.0 Å", "AlInN₂'s indices are on its ordered cell's axes, and its (100) is the (11-20) face of its parent wurtzite"], "other_endings": ["in the same DFT with AlInN₂ ending in In₂N₂, Al₂N₂ at 1.6 Å, which ranks 0.36 J/m² behind: valence offset +0.93 eV, conduction offset −0.25 eV, dipole +0.68 eV and work of separation 0.65 J/m², with a bare ionisation energy of 5.72 eV for AlInN₂ and Sb–N nearest across (its joined cell's furthest atom, of Se, moved 1.59 Å; less sure, for a rearranged joined cell)"], "bonding": "shortest distance across 2.14 Å (Sb–N, the film's atom first); contacts within 1.17 times their covalent radii and 0.7 Å of both atoms' shortest: Sb–N 2.2 per nm² at 2.14–2.16 Å, Se–Al 4.3 per nm² at 2.38–2.45 Å", "structure": {"cell_A": [[5.368, 5.762, 0.0], [-10.736, 5.762, 0.0], [0.0, 0.0, 56.0]], "symbols": "In In N N Al Al N N In In N N Al Al N N In In N N Al Al N N In In N N Al Al N N In In N N Al Al N N In In N N Al Al N N In In N N Al Al N N In In N N Al Al N N In In N N Al Al N N In In N N Al Al N N In In N N Al Al N N In In N N Al Al N N In In N N Al Al N N In In N N Al Al N N In In N N Al Al N N In In N N Al Al N N In In N N Al Al N N In In N N Al Al N N Se Sb Se Se Sb Sb Se Se Sb Se Se Sb Se Se Sb Sb Se Se Sb Se Se Sb Se Se Sb Sb Se Se Sb Se Se Sb Se Se Sb Sb Se Se Sb Se Se Sb Se Se Sb Sb Se Se Sb Se Se Sb Se Se Sb Sb Se Se Sb Se Se Sb Se Se Sb Sb Se Se Sb Se Se Sb Se Se Sb Sb Se Se Sb Se", "substrate_atoms": 144, "positions_from_the_learned_potential_A": [[-5.3, 10.61, 6.58], [-2.61, 6.68, 6.58], [-8.61, 4.69, 6.54], [-0.56, 6.83, 6.54], [-2.69, 9.58, 8.1], [-5.38, 7.71, 8.1], [-6.18, 3.65, 8.08], [-3.5, 7.87, 8.09], [-5.38, 10.52, 9.76], [-2.69, 6.77, 9.76], [-8.56, 4.67, 9.77], [-0.51, 6.86, 9.77], [-2.67, 9.57, 11.4], [-5.36, 7.72, 11.4], [-6.16, 3.65, 11.4], [-3.48, 7.87, 11.4], [-5.36, 10.51, 13.04], [-2.68, 6.78, 13.04], [-8.55, 4.67, 13.04], [-0.5, 6.86, 13.04], [-2.67, 9.57, 14.69], [-5.36, 7.72, 14.69], [-6.16, 3.65, 14.69], [-3.48, 7.87, 14.69], [-5.36, 10.51, 16.33], [-2.68, 6.78, 16.33], [-8.55, 4.67, 16.33], [-0.5, 6.86, 16.33], [-2.67, 9.57, 17.98], [-5.36, 7.72, 17.98], [-6.16, 3.65, 17.98], [-3.48, 7.87, 17.98], [-5.36, 10.51, 19.62], [-2.68, 6.78, 19.62], [-8.55, 4.67, 19.62], [-0.5, 6.86, 19.62], [-2.67, 9.56, 21.23], [-5.34, 7.73, 21.22], [-6.15, 3.67, 21.27], [-3.46, 7.85, 21.29], [-5.38, 10.56, 22.98], [-2.7, 6.74, 22.98], [-8.59, 4.69, 22.87], [-0.53, 6.84, 22.83], [-2.59, 9.39, 24.27], [-5.26, 7.88, 24.23], [-6.2, 3.7, 24.51], [-3.52, 7.89, 24.56], [0.07, 4.85, 6.58], [-7.98, 6.68, 6.58], [2.13, 4.69, 6.54], [-5.93, 6.83, 6.54], [2.67, 3.81, 8.1], [-0.01, 1.95, 8.1], [-6.18, 9.42, 8.08], [1.87, 2.11, 8.09], [-0.01, 4.75, 9.76], [-8.06, 6.77, 9.76], [2.18, 4.67, 9.77], [-5.88, 6.86, 9.77], [2.7, 3.81, 11.4], [0.01, 1.96, 11.4], [-6.16, 9.41, 11.4], [1.89, 2.11, 11.4], [0.0, 4.75, 13.04], [-8.05, 6.78, 13.04], [2.19, 4.67, 13.04], [-5.87, 6.86, 13.04], [2.7, 3.81, 14.69], [0.01, 1.96, 14.69], [-6.16, 9.41, 14.69], [1.89, 2.11, 14.69], [0.0, 4.75, 16.33], [-8.05, 6.78, 16.33], [2.19, 4.67, 16.33], [-5.87, 6.86, 16.33], [2.7, 3.81, 17.98], [0.01, 1.96, 17.98], [-6.16, 9.41, 17.98], [1.89, 2.11, 17.98], [0.0, 4.75, 19.62], [-8.05, 6.78, 19.62], [2.19, 4.67, 19.62], [-5.87, 6.86, 19.62], [2.7, 3.79, 21.24], [0.02, 1.96, 21.24], [-6.15, 9.44, 21.3], [1.9, 2.09, 21.28], [-0.0, 4.78, 22.96], [-8.06, 6.76, 22.95], [2.17, 4.65, 22.88], [-5.89, 6.86, 22.85], [2.7, 3.7, 24.41], [0.04, 2.03, 24.41], [-6.19, 9.38, 24.63], [1.86, 2.08, 24.54], [-5.3, 4.85, 6.58], [2.76, 6.68, 6.58], [-3.24, 4.69, 6.54], [-0.56, 1.07, 6.54], [-2.69, 3.81, 8.1], [-0.01, 7.71, 8.1], [-0.81, 3.65, 8.08], [-3.5, 2.11, 8.09], [-5.38, 4.75, 9.76], [2.67, 6.77, 9.76], [-3.19, 4.67, 9.77], [-0.51, 1.1, 9.77], [-2.67, 3.81, 11.4], [0.01, 7.72, 11.4], [-0.8, 3.65, 11.4], [-3.48, 2.11, 11.4], [-5.36, 4.75, 13.04], [2.69, 6.78, 13.04], [-3.18, 4.67, 13.04], [-0.5, 1.09, 13.04], [-2.67, 3.81, 14.69], [0.01, 7.72, 14.69], [-0.8, 3.65, 14.69], [-3.48, 2.11, 14.69], [-5.36, 4.75, 16.33], [2.69, 6.78, 16.33], [-3.18, 4.67, 16.33], [-0.5, 1.09, 16.33], [-2.67, 3.81, 17.98], [0.01, 7.72, 17.98], [-0.8, 3.65, 17.98], [-3.48, 2.11, 17.98], [-5.36, 4.75, 19.62], [2.69, 6.78, 19.62], [-3.18, 4.67, 19.62], [-0.5, 1.09, 19.62], [-2.67, 3.79, 21.23], [0.01, 7.73, 21.23], [-0.78, 3.67, 21.31], [-3.47, 2.09, 21.31], [-5.39, 4.79, 22.94], [2.67, 6.72, 22.95], [-3.21, 4.66, 22.84], [-0.54, 1.11, 22.89], [-2.75, 3.75, 24.39], [-0.06, 7.84, 24.33], [-0.87, 3.69, 24.63], [-3.55, 2.05, 24.61], [-2.26, 7.94, 49.46], [0.33, 8.18, 48.57], [-8.45, 5.88, 48.7], [-2.22, 2.44, 47.45], [-3.49, 9.33, 47.48], [0.67, 2.22, 46.4], [-0.4, 8.86, 46.21], [-4.94, 11.29, 45.33], [-3.04, 3.23, 45.12], [-0.37, 3.38, 44.28], [-3.05, 9.14, 43.32], [-8.38, 6.09, 42.51], [0.36, 8.42, 42.35], [-0.38, 0.27, 41.43], [-2.0, 7.92, 41.18], [-0.61, 3.47, 40.38], [-7.61, 5.37, 40.14], [-2.98, 2.99, 39.22], [-4.97, 11.08, 39.05], [0.44, 2.25, 38.24], [-2.24, 8.01, 37.29], [0.4, 8.19, 36.48], [-8.34, 5.86, 36.33], [-2.24, 2.47, 35.39], [-3.3, 9.24, 35.16], [0.68, 2.15, 34.35], [-5.74, 3.15, 34.11], [-5.0, 11.28, 33.19], [-3.02, 3.21, 33.02], [-0.37, 3.38, 32.23], [-3.82, 8.32, 31.39], [-9.35, 5.18, 30.34], [-0.1, 7.6, 30.12], [4.19, 5.03, 29.55], [-2.65, 7.29, 29.33], [-0.8, 4.31, 26.7], [-8.38, 4.52, 27.77], [-3.45, 4.66, 26.47], [-5.82, 9.97, 26.99], [-0.51, 1.2, 26.61], [-4.94, 5.06, 49.46], [-2.35, 5.3, 48.57], [-5.77, 8.76, 48.7], [0.46, 5.32, 47.45], [-6.17, 6.45, 47.48], [3.36, 5.1, 46.4], [-3.09, 5.98, 46.21], [-7.62, 8.41, 45.33], [-0.36, 6.11, 45.12], [2.31, 6.26, 44.28], [-5.74, 6.26, 43.32], [-5.7, 8.97, 42.51], [-2.33, 5.54, 42.35], [2.31, 3.16, 41.43], [-4.69, 5.04, 41.18], [2.07, 6.35, 40.38], [-4.92, 8.25, 40.14], [-0.3, 5.87, 39.22], [-7.65, 8.2, 39.05], [3.12, 5.14, 38.24], [-4.93, 5.13, 37.29], [-2.28, 5.31, 36.48], [-5.65, 8.74, 36.33], [0.44, 5.35, 35.39], [-5.98, 6.36, 35.16], [3.37, 5.03, 34.35], [-3.06, 6.03, 34.11], [-7.68, 8.4, 33.19], [-0.34, 6.09, 33.02], [2.31, 6.26, 32.23], [-6.49, 5.4, 31.4], [-6.61, 8.06, 30.35], [-2.78, 4.76, 30.11], [1.49, 2.2, 29.54], [-5.33, 4.4, 29.35], [1.84, 7.43, 26.72], [-5.66, 7.28, 27.91], [-0.8, 6.97, 26.46], [-8.53, 7.2, 27.09], [2.13, 4.63, 26.58]], "relaxed_positions_A": [[-5.3, 10.61, 6.58], [-2.61, 6.68, 6.58], [-8.61, 4.69, 6.54], [-0.56, 6.83, 6.54], [-2.69, 9.58, 8.1], [-5.38, 7.71, 8.1], [-6.18, 3.65, 8.08], [-3.5, 7.87, 8.09], [-5.38, 10.52, 9.76], [-2.69, 6.77, 9.76], [-8.56, 4.67, 9.77], [-0.51, 6.86, 9.77], [-2.67, 9.57, 11.4], [-5.36, 7.72, 11.4], [-6.16, 3.65, 11.4], [-3.48, 7.87, 11.4], [-5.36, 10.51, 13.04], [-2.68, 6.78, 13.04], [-8.55, 4.67, 13.04], [-0.5, 6.86, 13.04], [-2.67, 9.57, 14.69], [-5.36, 7.72, 14.69], [-6.16, 3.65, 14.69], [-3.48, 7.87, 14.69], [-5.36, 10.51, 16.33], [-2.68, 6.78, 16.33], [-8.55, 4.67, 16.33], [-0.5, 6.86, 16.33], [-2.67, 9.57, 17.98], [-5.36, 7.72, 17.98], [-6.16, 3.65, 17.98], [-3.48, 7.87, 17.98], [-5.36, 10.51, 19.62], [-2.68, 6.78, 19.62], [-8.55, 4.67, 19.62], [-0.5, 6.86, 19.62], [-2.67, 9.56, 21.23], [-5.35, 7.74, 21.23], [-6.16, 3.67, 21.27], [-3.46, 7.85, 21.28], [-5.39, 10.57, 22.99], [-2.7, 6.73, 22.99], [-8.6, 4.7, 22.85], [-0.52, 6.84, 22.85], [-2.6, 9.4, 24.25], [-5.27, 7.91, 24.24], [-6.22, 3.71, 24.51], [-3.53, 7.9, 24.56], [0.07, 4.85, 6.58], [-7.98, 6.68, 6.58], [2.13, 4.69, 6.54], [-5.93, 6.83, 6.54], [2.67, 3.81, 8.1], [-0.01, 1.95, 8.1], [-6.18, 9.42, 8.08], [1.87, 2.11, 8.09], [-0.01, 4.75, 9.76], [-8.06, 6.77, 9.76], [2.18, 4.67, 9.77], [-5.88, 6.86, 9.77], [2.7, 3.81, 11.4], [0.01, 1.96, 11.4], [-6.16, 9.41, 11.4], [1.89, 2.11, 11.4], [0.0, 4.75, 13.04], [-8.05, 6.78, 13.04], [2.19, 4.67, 13.04], [-5.87, 6.86, 13.04], [2.7, 3.81, 14.69], [0.01, 1.96, 14.69], [-6.16, 9.41, 14.69], [1.89, 2.11, 14.69], [0.0, 4.75, 16.33], [-8.05, 6.78, 16.33], [2.19, 4.67, 16.33], [-5.87, 6.86, 16.33], [2.7, 3.81, 17.98], [0.01, 1.96, 17.98], [-6.16, 9.41, 17.98], [1.89, 2.11, 17.98], [0.0, 4.75, 19.62], [-8.05, 6.78, 19.62], [2.19, 4.67, 19.62], [-5.87, 6.86, 19.62], [2.7, 3.8, 21.25], [0.02, 1.97, 21.25], [-6.15, 9.45, 21.29], [1.9, 2.1, 21.26], [0.0, 4.77, 22.99], [-8.06, 6.78, 22.96], [2.16, 4.68, 22.87], [-5.89, 6.86, 22.84], [2.72, 3.71, 24.41], [0.05, 2.04, 24.45], [-6.2, 9.41, 24.6], [1.85, 2.13, 24.51], [-5.3, 4.85, 6.58], [2.76, 6.68, 6.58], [-3.24, 4.69, 6.54], [-0.56, 1.07, 6.54], [-2.69, 3.81, 8.1], [-0.01, 7.71, 8.1], [-0.81, 3.65, 8.08], [-3.5, 2.11, 8.09], [-5.38, 4.75, 9.76], [2.67, 6.77, 9.76], [-3.19, 4.67, 9.77], [-0.51, 1.1, 9.77], [-2.67, 3.81, 11.4], [0.01, 7.72, 11.4], [-0.8, 3.65, 11.4], [-3.48, 2.11, 11.4], [-5.36, 4.75, 13.04], [2.69, 6.78, 13.04], [-3.18, 4.67, 13.04], [-0.5, 1.09, 13.04], [-2.67, 3.81, 14.69], [0.01, 7.72, 14.69], [-0.8, 3.65, 14.69], [-3.48, 2.11, 14.69], [-5.36, 4.75, 16.33], [2.69, 6.78, 16.33], [-3.18, 4.67, 16.33], [-0.5, 1.09, 16.33], [-2.67, 3.81, 17.98], [0.01, 7.72, 17.98], [-0.8, 3.65, 17.98], [-3.48, 2.11, 17.98], [-5.36, 4.75, 19.62], [2.69, 6.78, 19.62], [-3.18, 4.67, 19.62], [-0.5, 1.09, 19.62], [-2.67, 3.79, 21.24], [0.01, 7.73, 21.24], [-0.78, 3.68, 21.31], [-3.47, 2.09, 21.3], [-5.38, 4.79, 22.95], [2.67, 6.74, 22.98], [-3.21, 4.65, 22.85], [-0.55, 1.14, 22.9], [-2.77, 3.76, 24.42], [-0.07, 7.85, 24.36], [-0.89, 3.7, 24.68], [-3.56, 2.06, 24.64], [-2.78, 7.27, 49.6], [-0.18, 7.51, 48.71], [-8.97, 5.21, 48.85], [-2.74, 1.77, 47.59], [-4.01, 8.66, 47.62], [0.16, 1.55, 46.55], [-0.92, 8.19, 46.35], [-5.46, 10.62, 45.47], [-3.56, 2.56, 45.27], [-0.89, 2.71, 44.43], [-3.57, 8.47, 43.46], [-8.9, 5.42, 42.66], [-0.16, 7.75, 42.49], [-0.9, -0.39, 41.57], [-2.52, 7.25, 41.33], [-1.13, 2.8, 40.52], [-8.13, 4.7, 40.28], [-3.5, 2.32, 39.36], [-5.48, 10.41, 39.2], [-0.08, 1.58, 38.39], [-2.76, 7.34, 37.43], [-0.12, 7.52, 36.63], [-8.86, 5.19, 36.48], [-2.76, 1.8, 35.53], [-3.81, 8.57, 35.3], [0.16, 1.48, 34.5], [-6.26, 2.48, 34.25], [-5.52, 10.61, 33.33], [-3.54, 2.54, 33.16], [-0.89, 2.71, 32.37], [-3.75, 8.25, 31.45], [-9.37, 5.13, 30.59], [-0.06, 7.5, 30.24], [4.19, 5.01, 29.67], [-2.59, 7.16, 29.42], [-0.85, 4.33, 26.75], [-8.45, 4.47, 28.08], [-3.51, 4.7, 26.48], [-5.87, 10.03, 27.19], [-0.48, 1.21, 26.67], [-5.46, 4.39, 49.6], [-2.87, 4.63, 48.71], [-6.29, 8.09, 48.85], [-0.06, 4.65, 47.59], [-6.69, 5.78, 47.62], [2.84, 4.43, 46.55], [-3.61, 5.31, 46.35], [-8.14, 7.74, 45.47], [-0.87, 5.44, 45.27], [1.79, 5.59, 44.43], [-6.26, 5.59, 43.46], [-6.21, 8.3, 42.66], [-2.85, 4.87, 42.49], [1.79, 2.49, 41.57], [-5.21, 4.37, 41.33], [1.55, 5.68, 40.52], [-5.44, 7.58, 40.28], [-0.82, 5.2, 39.36], [-8.17, 7.53, 39.2], [2.6, 4.47, 38.39], [-5.45, 4.46, 37.43], [-2.8, 4.64, 36.63], [-6.17, 8.07, 36.48], [-0.07, 4.68, 35.53], [-6.5, 5.69, 35.3], [2.85, 4.36, 34.5], [-3.58, 5.36, 34.25], [-8.2, 7.73, 33.33], [-0.86, 5.42, 33.16], [1.79, 5.59, 32.37], [-6.43, 5.32, 31.46], [-6.61, 8.01, 30.59], [-2.75, 4.65, 30.23], [1.52, 2.2, 29.64], [-5.28, 4.28, 29.43], [1.86, 7.41, 26.74], [-5.69, 7.27, 28.19], [-0.8, 6.99, 26.5], [-8.46, 7.1, 27.33], [2.08, 4.68, 26.57]], "largest_force_eV_per_A": 0.063}, "notes_on_the_results": {"warnings": ["The joined cell has rearranged, moving an atom of Se in Sb₂Se₃ by 2.5 Å, and another search could end elsewhere."]}, "run_times": ["structure search with the learned potential PET-MAD and D3 (224 atoms): 542 s on 16 vCPUs (AMD EPYC).", "r²SCAN+rVV10 potentials and edges of a bulk crystal in our DFT code, 2 runs (8 to 20 atoms): 5 to 27 s each on 16 vCPUs (AMD EPYC).", "HSE06 band edges of a bulk crystal in our DFT code, 2 runs (8 to 20 atoms): 9 to 43 s each on 16 vCPUs (AMD EPYC).", "r²SCAN+rVV10 relaxation of a slab in our DFT code, 5 runs (80 to 224 atoms): 52 to 1,373 s each on 16 vCPUs (AMD EPYC).", "r²SCAN+rVV10 single point of a slab in our DFT code, 5 runs (80 to 224 atoms): 42 to 429 s each on 16 vCPUs (AMD EPYC)."]}